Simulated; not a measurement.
{"formula": "Pd8AgSi2", "space_group": "Immm", "property": "orbital make-up of the electronic states", "method": {"name": "r²SCAN, with Löwdin's projections of the states", "program": "our DFT code", "known_error": "In our tests on 61 crystals, our DFT code and VASP agreed within 0.05 eV on a centre and 1 point on a share nine times in ten, but another choice of orbitals often changes a share by 10 to 60% of itself, and typically moves a centre by 0.1 eV, or by 0.3 for an early metal's d and 0.7 for a metal's p."}, "notes": ["Our DFT code projects the states on free atoms' orbitals, made orthogonal by Löwdin's method, and our own script averages over energy, so counts and shares are approximate.", "A shell's centre is the mean energy of the middle 80% of its filled states, over all its element's atoms, and its marks are the means around their 10% and 90% points. Its count includes its share of the bonds, so a formally empty shell has one too.", "Energies are from the Fermi level, and states are counted down to −12 eV, or −17 for Si 3p. A shell may have gaps between its marks, so its centre is a mean and needn't be a level. Weight in a distant band can pull a mark far out, and the centre too.", "Densities of states are of both spins, and are converged to about 5%, except beside narrow peaks and in dips. Those at the Fermi level are averaged over about 0.1 eV, so beside a steep edge they take in its tail.", "The rest of the states lies in shells that aren't named, such as most elements' outer s, or in no orbital, as between the atoms. Most metals' empty p shells aren't projected on, so their neighbours' counts and shares take in part of that weight."], "structure": {"cell": {"a": 3.897, "b": 6.945, "c": 12.053}, "sites": [["Pd", "4g", 0, 0.3091, 0], ["Pd", "4i", 0, 0, 0.1523], ["Pd", "8l", 0, 0.2145, 0.3362], ["Ag", "2b", 0, 0.5, 0.5], ["Si", "4j", 0.5, 0, 0.3107]], "relaxed_in": "r²SCAN", "starting_structure": "a guess, made by putting other elements into a known structure and scaling its cell"}, "values": {"filled_shells": {"Pd 4d": {"electrons_per_atom": 9.3, "centre_eV": -2.88, "lower_mark_eV": -5.2, "upper_mark_eV": -0.9}, "Ag 4d": {"electrons_per_atom": 9.8, "centre_eV": -4.43, "lower_mark_eV": -5.6, "upper_mark_eV": -2.0}, "Si 3p": {"electrons_per_atom": 2.6, "centre_eV": -4.49, "lower_mark_eV": -6.2, "upper_mark_eV": -1.0}}, "states_at_the_fermi_level_per_eV_per_atom": 0.36, "mean_states_per_eV_per_atom_in_ranges_from_the_fermi_level": {"−1.5 to 0 eV": 1.1, "−0.3 to 0 eV": 0.37, "0 to 0.3 eV": 0.35, "0 to 1.5 eV": 0.31}, "shares_at_the_fermi_level_percent": {"Pd 4d": 55, "Si 3p": 18, "Ag 4d": 3, "the rest": 24}, "states_at_the_fermi_level_per_eV_per_atom_of_its_element": {"Pd 4d": 0.27, "Ag 4d": 0.12, "Si 3p": 0.35}}, "ground_state": {"method": "r²SCAN", "program": "our DFT code", "energy_above_hull_meV_per_atom": 78, "magnetic_order": "none"}, "notes_on_the_results": {"notes": ["Within 1.5 eV of the Fermi level the density of states, per eV and atom and averaged over about 0.1 eV, is highest (1.82) at the lower end of that range. Within 1.5 eV of the Fermi level it is lowest (0.27) at +0.90 eV."]}, "run_times": {"this_property": ["Our DFT code, r²SCAN single point with density of states (11 atoms, 10×10×10 k-mesh, 18×18×18 k-mesh for the density of states): 72 s on 16 vCPUs (AMD EPYC)."]}}